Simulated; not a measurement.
{"reaction": "Ta(NH2)2Cl3 + NH3 → Ta(NH2)3Cl2 + HCl", "what": "Protolysis in the gas: the NH2 of NH3 takes the place of Cl on Ta, and that leaves with its H.", "about": "One reaction of two uncharged molecules in the gas. The first is a precursor for atomic layer or chemical vapour deposition, a fragment of one or the product of its earlier exchanges, and the other a co-reactant, etchant, by-product or radical that it may meet. Such reactions run where doses overlap, and are only analogues of those on a surface. The reaction was listed by rule, so the same pair may react faster in another way, and its molecules may never have been made. Each is taken as a monomer, though some, such as BH3 and many of Al's, dimerise. Formulas show which atoms are joined, and no multiple bonds.", "method": {"program": "PySCF 2.15.1, in Gaussian basis sets with density fitting. Elements beyond Kr have scalar-relativistic core potentials, and lighter ones no relativity.", "search": "The learned potential OrbMol-v2 searched each molecule's shapes, conformers and spins. It sought the path from random guesses with the bonds half made, and by drawing the free molecules together, and followed each saddle down on both sides. Isomers of one complex are taken to interconvert freely.", "structures": "The lowest few forms of each molecule and the lowest path's saddles were relaxed in ωB97X-D3(BJ), in def2-TZVP with def2-SVP on C and H. So were that path's intermediates, and the reactants' complex and the deepest one where the potential binds them by over 34 kJ/mol, in one whole spin. That functional also gave the harmonic vibrations (by finite differences), the dipoles, the Mayer bond orders and the Hirshfeld charges, whose free atoms are spherical, spin-restricted Hartree–Fock ones.", "energies": "Single points on those structures in def2-TZVPD, with no counterpoise correction. ωB97M-V is the main method, and each molecule has the spin that is lowest in it. Open shells are unrestricted, and so is a singlet saddle, pair's complex or molecule with a partly filled d shell, where ωB97X-D3(BJ) finds that lower. Those states were tested for stability only in that functional, from which the others start. The d⁰ molecules of Cr, Ru and Os were tested too, unless a doubt says otherwise, but are taken as open shells only where all four functionals prefer that by 8 kJ/mol or more, since exact exchange favours it. Other singlet molecules are restricted and untested. r²SCAN has no exact exchange, and usually puts barriers too low. Spin–orbit coupling is left out, but for the levels of free O, OH and halogen atoms, which are from separate first-order PBE0 runs in our DFT code.", "CCSD(T)": "On restricted Hartree–Fock orbitals with a frozen core, in def2-TZVPP, plus MP2's change on going to def2-QZVPP. It isn't extrapolated to a complete basis. Transition metals' outer s and p shells, and the d shells of Ga to Br and In to I, are correlated in these valence bases with no counterpoise correction, which overbinds their saddles and complexes (by up to 26 kJ/mol, or 39%, in a few tests in MP2).", "thermal_terms": "Ideal gases at 1 bar, of rigid rotors with unscaled harmonic vibrations, each in one conformer. The entropy of modes under about 100 cm⁻¹ is damped by Grimme's formula. All the methods share these terms.", "rates": "Transition-state theory from the free reactants over each saddle, with Eckart's tunnelling. That is in series with their meeting, as hard spheres 5 Å across, and with the products' parting, by detailed balance with such a meeting (or for a single product, with its falling apart at kT/h). They're forward rates, in the limit of high pressure, with any complex in a steady state. An error of 10 kJ/mol changes one eightfold at 300 °C. The shared entropies' error can be tenfold too, and isn't in the spread."}, "known_errors": ["Against measurements on small molecules, ωB97M-V missed three of our five marks. Its reaction enthalpies are off by 7 kJ/mol on average (8%) in 27 cases with no transition metal, which passed, and by 20 (24%) in 14 with one, which missed. Its 16 rates of abstraction are off threefold on average, which passed. Its 12 other rates are off twentyfold, and their changes between like cases by 106%, which missed. The worst are its only two of transition metals: Ti(NMe2)4 with NH3 is ten million times too slow, for no known reason, and Fe(CO)4 with H2, which changes spin, 20,000 times too fast. Its 20 activation energies are off by 7 kJ/mol (42%), which missed. In that order CCSD(T), which lacks that Ti case, is off by 6%, 16%, elevenfold, eightfold and 21%. Four more cases have no calculated rate. Nearly all the rates are of silanes and germanes, and none is of Mo, W, Ru, Rh or Ir, nor of an exchange between centres, a silylation, an addition to an oxo or a transfer of O.", "In 47 random cases with a rate, most of them small, a separate search from other random starts gave one over ten times higher in 1 (2%), by 300,000 times, and over ten times lower in 2.", "DFT refines only the potential's lowest saddle for a stage, unless that fails. "], "molecules": {"Ta(NH2)2Cl3": {"spin": "singlet", "reacting_bonds": ["Ta–Cl 2.33 Å, order 1.06"], "charges_e": ["Ta +0.67"], "dipole_D": 2.71, "symmetry_number": 2}, "NH3": {"spin": "singlet", "reacting_bonds": ["H–N 1.01 Å, order 1.00"], "dipole_D": 1.7, "symmetry_number": 3}, "Ta(NH2)3Cl2": {"spin": "singlet", "reacting_bonds": ["Ta–N 1.99 Å, order 1.22"], "charges_e": ["Ta +0.71"], "dipole_D": 1.2, "symmetry_number": 2}, "HCl": {"spin": "singlet", "reacting_bonds": ["H–Cl 1.28 Å, order 0.99"], "dipole_D": 1.26, "symmetry_number": 1}}, "reaction_enthalpy_at_298_K_kJ_mol": {"ωB97M-V": 53.6, "PW6B95-D3(BJ)": 59.4, "PBE0-D3(BJ)": 58.1, "r²SCAN-D4": 59.9, "CCSD(T)": 53.6, "range": "6.3 kJ/mol, 11% of their mean size", "signs": "agree"}, "of_which_zero_point_kJ_mol": -8.6, "reaction_entropy_at_298_K_J_mol_K": -6.0, "ωB97M-V_reaction_free_energy_at_1_bar_kJ_mol": {"100 °C": 55.7, "200 °C": 55.8, "300 °C": 55.8, "400 °C": 55.5}, "paths": [{"whole_spin": "singlet", "tries": 276, "path": "The lowest found. A lower one may exist.", "stages": [{"saddle_between": "the reactants' complex and the products' complex, by descents in DFT", "imaginary_mode_cm-1": "454i", "enthalpy_over_the_free_reactants_at_298_K_kJ_mol": {"ωB97M-V": 35.9, "PW6B95-D3(BJ)": 39.0, "PBE0-D3(BJ)": 24.1, "r²SCAN-D4": 24.2, "CCSD(T)": 37.4, "range": "14.9 kJ/mol, 46% of their mean size", "signs": "agree"}, "of_which_zero_point_kJ_mol": -5.5, "entropy_at_298_K_J_mol_K": -151.7, "parting": ["Ta–Cl 3.58 Å, order 0.14", "H–N 1.44 Å, order 0.28"], "forming": ["Ta–N 2.09 Å, order 0.88", "H–Cl 1.45 Å, order 0.66"], "charge_on_the_first_reactants_atoms_e": -0.06, "structure_Å": "Ta 0.00 0.00 0.00; Cl 0.16 1.11 2.05; Cl -1.35 2.88 -1.63; Cl 0.61 -0.98 -2.04; N 0.61 -1.63 0.90; H 0.95 -2.44 0.41; H 0.79 -1.68 1.89; N -1.92 -0.05 -0.19; H -2.55 -0.78 0.12; H -2.40 0.73 -0.64; N 1.09 1.64 -0.72; H 1.70 1.50 -1.52; H 1.53 2.25 -0.05; H -0.06 2.35 -1.22"}], "lowest_complexes_found": [{"what": "the reactants' complex", "enthalpy_over_the_free_reactants_at_298_K_kJ_mol": {"ωB97M-V": -98.7, "PW6B95-D3(BJ)": -95.3, "PBE0-D3(BJ)": -97.4, "r²SCAN-D4": -96.2, "range": "3.4 kJ/mol, 4% of their mean size", "signs": "agree"}, "entropy_at_298_K_J_mol_K": -145.3, "parting": ["Ta–Cl 2.37 Å, order 1.01", "H–N 1.02 Å, order 0.96"], "forming": ["Ta–N 2.35 Å, order 0.42", "H–Cl 2.83 Å, order 0.00"], "charge_on_the_first_reactants_atoms_e": -0.25}]}], "rates": {"°C": [100, 200, 300, 400], "log10_rate_constant_cm3_per_molecule_and_s": {"ωB97M-V": [-19.4, -18.2, -17.4, -16.8], "PW6B95-D3(BJ)": [-19.9, -18.6, -17.7, -17.0], "PBE0-D3(BJ)": [-18.1, -17.0, -16.3, -15.9], "r²SCAN-D4": [-18.3, -17.0, -16.3, -15.9], "CCSD(T)": [-19.6, -18.4, -17.5, -16.9], "range": [1.8, 1.6, 1.4, 1.1]}, "ωB97M-V_log10_chance_per_collision": [-10.2, -9.0, -8.2, -7.7], "ωB97M-V_limited_at_300_°C_by": "a saddle", "ωB97M-V_tunnelling_factor_at_the_highest_saddle": [1.0, 1.0, 1.0, 1.0]}, "run_times": ["search over shapes, conformers and spins, with the learned potential OrbMol-v2, 4 runs (2 to 12 atoms): 10 to 55 s each on 4 vCPUs (AMD EPYC).", "ωB97X-D3(BJ) relaxations and vibrations, and single points in four functionals, in PySCF, 2 runs (10 to 12 atoms): 995 to 1,238 s each on 8 vCPUs (AMD EPYC).", "ωB97X-D3(BJ) relaxations and vibrations, and single points in four functionals, in PySCF, 2 runs (2 to 4 atoms): 8 to 16 s each on 4 vCPUs (AMD EPYC).", "search for a reaction's path, with the learned potential OrbMol-v2, 2 runs (14 atoms): 409 to 652 s each on 16 vCPUs (AMD EPYC).", "ωB97X-D3(BJ) saddle search and vibrations, and single points in four functionals, in PySCF (14 atoms): 2,154 s on 8 vCPUs (AMD EPYC).", "ωB97X-D3(BJ) relaxation of a complex, its vibrations, and single points in four functionals, in PySCF (14 atoms): 1,097 s on 8 vCPUs (AMD EPYC).", "CCSD(T) in a triple-zeta basis, and MP2 in that and a quadruple-zeta one, in PySCF, 3 runs (10 to 14 atoms): 1,286 to 4,654 s each on 16 vCPUs (AMD EPYC).", "CCSD(T) in a triple-zeta basis, and MP2 in that and a quadruple-zeta one, in PySCF, 2 runs (2 to 4 atoms): 4 to 8 s each on 4 vCPUs (AMD EPYC)."]}